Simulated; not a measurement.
{"film": "amorphous Ga₂O₃", "defect": "two H in an oxygen vacancy", "series": "Pairs of H in oxygen vacancies in amorphous Ga₂O₃, from site to site", "method": "Plane-wave PAW DFT in our DFT code, at the one k-point (¼, ¼, ¼) and at the film's own fixed lattice. r²SCAN found the structures, with the middle of a smooth cutoff at 330 eV in the searches and then at 540 eV. HSE06, DD-PBE0 and HISS are single points at those structures, at 510 eV. DD-PBE0 has 1/ε∞ = 0.307 of exact exchange, by the film's calculated ε∞, and HISS is a double range-separated hybrid. An even number of electrons was relaxed without spin, and then tested for a lower magnetic state in r²SCAN, but in the hybrids only at saddles with a narrow gap. \"HSE06, relaxed\" is no single point, but has each structure converged again in HSE06. At each charge DFT relaxed starting structures about the site, and for a full shell that stayed there a learned potential proposed more. The lowest form at the site was taken, which needn't be the lowest in the cell. Where hops were searched, it then settled, step by step, into any lower minimum that it reaches with its electrons kept, either over less than 0.2 eV or, if that minimum is no hop away, by a way no higher than its lowest hop. Values are for the settled form unless they say otherwise. At charge 0 only forms with both H on metals were searched, and others may lie lower. At +2, which was searched less widely, the pair is H₂, or one H on metal with a hydroxyl near it. A hop moves an O or H by over 1.5 Å to another site, or changes what an H is bonded to. It keeps any trapped electrons at every minimum and saddle on its way, and in r²SCAN has a barrier back of at least 0.15 eV. Its barrier is r²SCAN's highest saddle over the start, with no zero-point energy or correction for images. Where it has several, those within 0.1 eV of that one were tested too, and some lower ones, as where its prefactor is large. Its rate adds the waiting time over any of them that lengthens the wait by a quarter or more in some method. An untested one may still be the slowest. A rate is along that one way, and counts no time in any minimum but the start. A hop's end may fall further. A single hop may be undone, so these aren't the activation energies of diffusion. Climbing-image nudged elastic bands (NEBs) ran towards the likeliest neighbouring minima. A saddle was sought at each hump, and any that converged was relaxed down both sides, until saddles, or NEBs with no hump, joined the two ends, or a few rounds had run. The lowest hops found are given, with each sort of end in turn. Rates are from harmonic transition-state theory with quantum modes and no thermal expansion, times Skodje and Truhlar's tunnelling factor for a parabolic barrier. A prefactor is one saddle's rate divided by exp(−barrier/kT), so it includes the zero-point energy, which the barrier leaves out. Every method's rate has r²SCAN's prefactor, in which any other mode within 15 cm⁻¹ of zero counts as 15. The modes are the whole cell's, at the lower cutoff. Structures and charges are r²SCAN's. In, Ga and Zn count as bonded to O within 2.65, 2.35 and 2.5 Å, and to H within 2.45, 2.2 and 2.25. A bond to O is broken or made if it passes that by 0.15 Å on both sides. Coordinates are in Å from the O, the vacant site, the H or the middle of two H.", "film's_making": "The film is modelled by 8 cubic, periodic and stoichiometric cells of 180 atoms, with no surface and no hydrogen of their own. A learned potential cooled each from a melt, at 10 K/ps from 1,900 to 700 K, at no pressure. r²SCAN relaxed the cells to zero pressure, though a cube keeps a shear stress of about 1 GPa, and aged them: it put a vacancy (neutral, and +2) or a proton at each O, or a hydride beside each metal atom, relaxed, undid that and relaxed again, and kept any form that was over 0.04 eV lower with no O–O or metal–metal bond. A wider search can still find lower ones. A sputtered or ALD film isn't made so, and its structure may differ.", "known_errors": "At 34 sites r²SCAN's search was repeated with twice the effort and another seed. Of their 50 lowest barriers, 37 stayed within 0.05 eV. The rest moved by a median of 24%, and three several-fold, mostly as the defect began in another form. At the full cutoff and with opposite finite differences, 12 hops' r²SCAN prefactors moved by 0.08 of a decade (root mean square; 20%), but the harmonic approximation itself wasn't tested. Converged again in cells eight times as large, in r²SCAN at the lower cutoff, 61 barriers moved by 0.10 eV (root mean square; 12% of their mean), and most where the defect rearranges the film widely. Nine more had saddles whose filled level lay over r²SCAN's conduction edge or within 0.3 eV of it, and at least four of those ionised. Even with their electrons kept at the defect, the nine fell by 25% on average (17% in HSE06 at those structures), and two by over 75%. At the same structures, 31 r²SCAN barriers differed in VASP by 0.05 eV (root mean square; 6%). Against the RPA at the same structures, 36 barriers of defects with H were on average 12% lower in r²SCAN, and 7 to 8% in HSE06 and DD-PBE0, while HISS's scattered by 12%. For 24 of bare vacancies, the root mean square difference was 5% in HSE06 and DD-PBE0, 10% in r²SCAN and 14% in HISS.", "lab_check": "We found no measured barrier or rate that is known to be this defect's, so these values are unchecked. Models of films' anneals and transistors' drift that were built on like calculations have missed their tests against measurements.", "cell": {"atoms": "Ga72 O108", "side_Å": 12.95, "film's_density_g/cm³": 5.26}, "site": "cell 1, site 108 (Ga3), an O that was chosen at random, apart from its cell's others", "charges": [{"charge": "0", "start": {"vacant_O_site_in_the_perfect_film": {"its_metals_(and_how_many_O_each_has)": "Ga at 1.81 Å (5 O), Ga at 1.89 Å (5 O), Ga at 1.90 Å (4 O)", "Bader_charge_e": -1.32, "electron's_potential_energy_over_the_mean_at_O_eV": -0.1}, "hydrogen_is": "two H on metals", "hydrogen": [{"nearest_O_Å": 2.578, "its_metals": "Ga at 1.62 Å (4 O), Ga at 1.83 Å (4 O)", "other_H_Å": 2.709, "Bader_charge_e": -0.46}, {"nearest_O_Å": 2.383, "its_metals": "Ga at 1.52 Å (4 O)", "other_H_Å": 2.709, "Bader_charge_e": -0.34}]}, "search": "31 relaxations at neighbouring places, 21 NEBs and 24 saddles", "ionising": "It can give electrons to the conduction band, as it becomes one H on metal and a hydroxyl. In r²SCAN the lowest such way found has its top 1.35 eV over the start. That is only an upper bound, and has no rate, since the band lies well over its true edge at this k-point.", "hops": [{"hop": "from two H on metals to H₂", "saddles_on_the_way": 1, "H_moves_Å": [2.58, 0.56], "film's_change": {"furthest_move": "Ga by 0.72 Å", "move_over_0.5_Å": "1 Ga", "bonds_broken": "1 Ga–O"}, "saddle": {"its_unstable_mode_moves_most": "H", "hydrogen": [{"nearest_O_Å": 2.313, "its_metals": "Ga at 1.85 Å (4 O), Ga at 1.94 Å (3 O)", "other_H_Å": 1.121, "Bader_charge_e": -0.17}, {"nearest_O_Å": 2.259, "its_metals": "Ga at 1.62 Å (4 O)", "other_H_Å": 1.121, "Bader_charge_e": -0.31}], "atoms_within_3.5_Å_of_the_moving_H_xyz": "H 0.00 0.00 0.00; H 1.02 0.31 -0.35; Ga -0.50 -0.70 1.64; Ga -1.84 0.13 -0.59; Ga 0.81 1.31 -1.62; O 1.15 0.76 1.86; O -1.02 1.12 -1.95; O 0.20 -2.61 -1.02; O 0.39 2.83 -0.39; O 1.24 -0.30 -2.68; Ga 0.82 2.53 1.36; O 0.28 -2.42 1.73; O -2.38 -1.49 -1.42; O -2.49 -1.26 1.77; O -3.18 0.98 0.44; O -0.92 -0.04 3.34; Ga 1.27 -3.23 0.36", "imaginary_wavenumber_cm⁻¹": 905}, "end": {"hydrogen_is": "H₂", "hydrogen": [{"nearest_O_Å": 1.917, "its_metals": "Ga at 2.10 Å (4 O)", "other_H_Å": 0.763, "Bader_charge_e": 0.0}, {"nearest_O_Å": 2.143, "its_metals": "Ga at 2.06 Å (4 O)", "other_H_Å": 0.763, "Bader_charge_e": 0.0}], "trapped_electrons": {"of_the_highest_filled_level": "Ga with 3 O has 19% (and gains 0.63 e), Ga with 4 O has 18% (and gains 0.63 e)", "closest_of_those_metals": "Ga–Ga at 2.45 Å, against 3.34 in the perfect film"}}, "end_over_the_start_eV": {"r²SCAN": 0.03, "HSE06": 0.03, "DD-PBE0": 0.08, "HISS": 0.15, "HSE06, relaxed": 0.03}, "barrier_eV": {"r²SCAN": 1.03, "HSE06": 1.08, "DD-PBE0": 1.15, "HISS": 1.29, "HSE06, relaxed": 1.08}, "barrier's_range_across_methods": {"eV": 0.26, "percent_of_their_mean": 23}, "zero-point_change_eV": -0.08, "rates": {"100 °C": {"prefactor_THz": 75.0, "log10_of_the_rate_per_second": {"r²SCAN": 0.0, "HSE06": -0.7, "DD-PBE0": -1.7, "HISS": -3.5, "HSE06, relaxed": -0.7}, "range_in_decades": 3.5, "H's_rate_over_D's": 2.5}, "250 °C": {"prefactor_THz": 34.0, "log10_of_the_rate_per_second": {"r²SCAN": 3.6, "HSE06": 3.2, "DD-PBE0": 2.4, "HISS": 1.1, "HSE06, relaxed": 3.2}, "range_in_decades": 2.5, "H's_rate_over_D's": 1.9}, "400 °C": {"prefactor_THz": 24.0, "log10_of_the_rate_per_second": {"r²SCAN": 5.7, "HSE06": 5.3, "DD-PBE0": 4.7, "HISS": 3.7, "HSE06, relaxed": 5.3}, "range_in_decades": 1.9, "H's_rate_over_D's": 1.7}}}, {"hop": "H moves among the metals", "saddles_on_the_way": 2, "H_moves_Å": [0.56, 3.29], "film's_change": {"furthest_move": "O by 0.58 Å", "move_over_0.5_Å": "1 O", "bonds_made": "1 Ga–O"}, "saddle": {"its_unstable_mode_moves_most": "H", "hydrogen": [{"nearest_O_Å": 2.572, "its_metals": "Ga at 1.51 Å (3 O), Ga at 2.08 Å (4 O)", "other_H_Å": 1.542, "Bader_charge_e": -0.37}, {"nearest_O_Å": 2.306, "its_metals": "Ga at 1.60 Å (4 O), Ga at 2.08 Å (4 O)", "other_H_Å": 1.542, "Bader_charge_e": -0.41}], "atoms_within_3.5_Å_of_the_moving_H_xyz": "H 0.00 0.00 0.00; H -0.82 -1.00 0.85; Ga 0.69 0.89 -1.13; Ga -1.99 -0.06 -0.60; O -1.03 0.89 -1.86; O 0.44 2.45 0.03; O 1.38 0.37 2.09; O 1.34 -0.73 -2.04; Ga -0.76 -1.54 2.25; Ga 0.94 2.10 1.77; O 0.24 -3.08 -0.47; O -2.33 -1.91 -1.02; O -3.06 0.47 0.89; Ga 1.09 -2.57 -2.06", "imaginary_wavenumber_cm⁻¹": 286}, "end": {"hydrogen_is": "two H on metals", "hydrogen": [{"nearest_O_Å": 2.52, "its_metals": "Ga at 1.53 Å (3 O), Ga at 2.18 Å (4 O)", "other_H_Å": 2.285, "Bader_charge_e": -0.38}, {"nearest_O_Å": 2.314, "its_metals": "Ga at 1.57 Å (4 O)", "other_H_Å": 2.285, "Bader_charge_e": -0.41}]}, "end_over_the_start_eV": {"r²SCAN": 0.96, "HSE06": 0.95, "DD-PBE0": 0.95, "HISS": 0.97, "HSE06, relaxed": 0.94}, "barrier_eV": {"r²SCAN": 1.13, "HSE06": 1.09, "DD-PBE0": 1.07, "HISS": 1.06, "HSE06, relaxed": 1.09}, "barrier's_range_across_methods": {"eV": 0.07, "percent_of_their_mean": 7}, "zero-point_change_eV": 0.01, "other_saddles_that_slow_it": [{"over_r²SCAN's_highest_eV": {"r²SCAN": -0.08, "HSE06": -0.11, "DD-PBE0": -0.13, "HISS": -0.17}, "imaginary_wavenumber_cm⁻¹": 80, "zero-point_change_eV": 0.04, "prefactor_THz": {"100 °C": 1.2, "250 °C": 1.8, "400 °C": 2.2}}], "rates": {"100 °C": {"prefactor_THz": 4.7, "log10_of_the_rate_per_second": {"r²SCAN": -2.7, "HSE06": -2.1, "DD-PBE0": -1.8, "HISS": -1.6, "HSE06, relaxed": -2.1}, "range_in_decades": 1.1, "H's_rate_over_D's": 1.2}, "250 °C": {"prefactor_THz": 5.2, "log10_of_the_rate_per_second": {"r²SCAN": 1.7, "HSE06": 2.1, "DD-PBE0": 2.4, "HISS": 2.5, "HSE06, relaxed": 2.2}, "range_in_decades": 0.8, "H's_rate_over_D's": 1.1}, "400 °C": {"prefactor_THz": 5.5, "log10_of_the_rate_per_second": {"r²SCAN": 4.1, "HSE06": 4.5, "DD-PBE0": 4.6, "HISS": 4.8, "HSE06, relaxed": 4.5}, "range_in_decades": 0.7, "H's_rate_over_D's": 1.1}}, "notes": ["Its rates, and H's over D's (in r²SCAN), count the other saddle given too, while the barrier and the prefactor beside them are those of r²SCAN's highest alone. A height over it is from single points at both saddles, as the search left them, with spin tested only at a narrow gap. Relaxed HSE06 takes HSE06's."]}, {"hop": "from two H on metals to one H on metal and a hydroxyl", "saddles_on_the_way": 1, "H_moves_Å": [2.68, 0.04], "film's_change": {"furthest_move": "Ga by 0.74 Å", "move_over_0.5_Å": "1 Ga", "bonds_broken": "2 Ga–O", "bonds_made": "1 Ga–O"}, "saddle": {"its_unstable_mode_moves_most": "H", "hydrogen": [{"nearest_O_Å": 1.423, "next_O_Å": 2.45, "between_those_O_Å": 2.68, "nearest_O's_metals": "Ga at 1.81 Å (4 O), Ga at 1.82 Å (4 O)", "its_metals": "Ga at 1.71 Å (3 O), Ga at 2.05 Å (4 O)", "other_H_Å": 3.866, "Bader_charge_e": -0.07}, {"nearest_O_Å": 2.31, "its_metals": "Ga at 1.53 Å (4 O)", "other_H_Å": 3.866, "Bader_charge_e": -0.35}], "atoms_within_3.5_Å_of_the_moving_H_xyz": "H 0.00 0.00 0.00; O -1.06 -0.46 0.83; Ga 1.55 0.32 0.66; Ga -0.37 1.09 -1.69; Ga -1.62 1.19 1.38; O -1.53 1.87 -0.42; O -0.72 -0.70 -2.33; O 0.77 0.79 2.35; O 2.07 -1.54 0.85; Ga -1.71 -2.13 1.04; O -0.70 -2.92 -0.38; Ga 0.09 -2.34 -1.98; O 1.88 -1.81 -1.90; O 2.90 1.63 0.91", "imaginary_wavenumber_cm⁻¹": 1194}, "end": {"hydrogen_is": "one H on metal and a hydroxyl", "hydrogen": [{"nearest_O_Å": 0.973, "next_O_Å": 2.13, "between_those_O_Å": 3.01, "nearest_O's_metals": "Ga at 1.85 Å (4 O), Ga at 1.94 Å (5 O)", "other_H_Å": 5.346, "Bader_charge_e": 0.59}, {"nearest_O_Å": 2.414, "its_metals": "Ga at 1.53 Å (4 O)", "other_H_Å": 5.346, "Bader_charge_e": -0.36}], "trapped_electrons": "weren't traced to particular atoms"}, "end_over_the_start_eV": {"r²SCAN": -0.14, "HSE06": -0.21, "DD-PBE0": -0.17, "HISS": -0.08, "HSE06, relaxed": -0.21}, "barrier_eV": {"r²SCAN": 1.28, "HSE06": 1.3, "DD-PBE0": 1.36, "HISS": 1.49, "HSE06, relaxed": 1.3}, "barrier's_range_across_methods": {"eV": 0.22, "percent_of_their_mean": 16}, "zero-point_change_eV": -0.07, "rates": {"100 °C": {"prefactor_THz": 350.0, "log10_of_the_rate_per_second": {"r²SCAN": -2.7, "HSE06": -3.0, "DD-PBE0": -3.9, "HISS": -5.6, "HSE06, relaxed": -3.0}, "range_in_decades": 2.9, "H's_rate_over_D's": 3.3}, "250 °C": {"prefactor_THz": 140.0, "log10_of_the_rate_per_second": {"r²SCAN": 1.8, "HSE06": 1.6, "DD-PBE0": 1.0, "HISS": -0.2, "HSE06, relaxed": 1.6}, "range_in_decades": 2.1, "H's_rate_over_D's": 2.0}, "400 °C": {"prefactor_THz": 96.0, "log10_of_the_rate_per_second": {"r²SCAN": 4.4, "HSE06": 4.2, "DD-PBE0": 3.8, "HISS": 2.8, "HSE06, relaxed": 4.3}, "range_in_decades": 1.6, "H's_rate_over_D's": 1.7}}}]}], "note_on_the_runs": "A run of rough relaxations has up to four, with the time of all and the steps of the longest.", "run_times": ["rough r²SCAN relaxations of a search, in our DFT code, 8 runs (181 atoms): 334 to 843 s each on 8 vCPUs (AMD EPYC).", "rough r²SCAN bands, with their saddles and descents, in our DFT code, 21 runs (181 atoms): 201 to 2,548 s each on 8 vCPUs (AMD EPYC).", "r²SCAN saddle search and single point, in our DFT code, 4 runs (181 atoms): 290 to 968 s each on 8 vCPUs (AMD EPYC).", "single points in HSE06, DD-PBE0, HISS, with the search for lower states, in our DFT code, 6 runs (181 atoms): 39 to 58 s each on one H200.", "HSE06 saddle search and single point, in our DFT code, 3 runs (181 atoms): 30 to 33 s each on one H200.", "r²SCAN relaxation and single point, in our DFT code, 3 runs (181 atoms): 256 to 340 s each on 8 vCPUs (AMD EPYC).", "HSE06 relaxation and single point, in our DFT code, 3 runs (181 atoms): 22 to 28 s each on one H200.", "the whole cell's rough r²SCAN force constants, by finite differences, in our DFT code, 4 runs (181 atoms): 190 to 220 s each on one H200.", "the whole cell's rough r²SCAN force constants, by finite differences, in our DFT code (181 atoms): 211 s on one H100.", "single points in r²SCAN, HSE06, DD-PBE0, HISS, with the search for lower states, in our DFT code, 2 runs (181 atoms): 46 to 54 s each on one H100."]}